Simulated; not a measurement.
{"material": "amorphous As₄₈S₅₂", "family": "chalcogenide glasses", "design": {"Ge": 0, "As": 48, "Sb": 0, "Si": 0, "Ga": 0, "chalcogens": {"S": 100}}, "nominal_atomic_percent": {"As": 48, "S": 52.0}, "method": "One small cell of this glass, which a learned potential quenched from the melt. r²SCAN-D3 in the DFT code relaxed the atoms without spin, in a cell whose volume the potential had set, and HSE06 was run on the result. A gap lies between a cell's highest filled and lowest empty levels at Γ. The gap without tail states leaves about four orbitals per hundred atoms out of each band. The formation energy is from the elements' crystals, with no correction. The quench is many orders of magnitude faster than any real melt's, and the glass has no hydrogen or pores, so a deposited film may be denser or lighter. This composition may crystallise or unmix when it is really melted. In tests r²SCAN-D3 lowered the potential's resting cells by 20 to 75 meV/atom, so the potential's structures are approximate.", "check_against_measurements": "None of these values has been checked against measurements.", "atoms_in_the_cell": {"As": 38, "S": 42}, "shows_crystalline_order": false, "formation_energy_ev_per_atom": -0.044, "r2scan_gap_ev": 1.169, "r2scan_gap_without_tail_states_ev": 1.966, "hse06_gap_ev": 1.61, "hse06_gap_without_tail_states_ev": 2.508, "relaxation": {"converged": true, "steps": 20, "energy_change_ev": -2.394, "largest_force_left_ev_per_angstrom": 0.052}, "structure_from_the_learned_potential": {"cubic_cell_side_angstrom": 13.004, "positions_angstrom": {"As": [[6.51, 1.64, 0.753], [11.383, 0.993, 4.97], [10.098, 3.531, 11.468], [11.58, 0.122, 1.57], [8.765, 2.102, 7.135], [2.769, 7.562, 3.419], [8.872, 0.889, 0.356], [11.229, 12.62, 7.104], [3.534, 11.0, 7.53], [7.041, 6.795, 0.882], [2.354, 10.943, 11.02], [3.197, 7.584, 10.441], [7.086, 6.289, 4.472], [12.107, 1.545, 8.528], [4.309, 6.593, 0.641], [5.355, 3.74, 6.236], [0.259, 1.838, 2.593], [8.157, 11.317, 11.016], [6.361, 1.497, 6.794], [5.567, 3.874, 9.642], [4.764, 10.39, 4.037], [0.528, 7.996, 4.598], [0.981, 10.128, 1.792], [12.01, 7.272, 2.738], [1.538, 12.521, 7.283], [6.859, 9.154, 11.399], [2.964, 3.981, 2.754], [1.164, 4.865, 1.199], [8.63, 8.552, 6.423], [9.767, 8.373, 9.741], [0.069, 6.819, 9.113], [3.88, 1.256, 9.391], [7.872, 10.866, 3.826], [5.381, 12.919, 12.28], [3.534, 0.922, 1.855], [12.403, 4.716, 6.834], [1.256, 10.059, 7.576], [7.384, 4.578, 12.688]], "S": [[9.508, 9.446, 4.527], [9.047, 12.882, 7.53], [1.722, 0.138, 2.97], [6.761, 0.656, 2.81], [4.225, 10.994, 9.678], [12.582, 5.053, 2.787], [3.474, 3.437, 8.932], [9.166, 1.448, 11.181], [0.333, 8.023, 1.085], [7.524, 8.451, 9.341], [3.832, 1.456, 11.64], [8.428, 8.135, 12.685], [8.897, 6.379, 5.85], [9.414, 3.982, 0.567], [6.378, 10.927, 5.541], [0.391, 10.148, 4.016], [6.369, 9.583, 2.655], [6.248, 1.542, 9.12], [0.779, 2.698, 0.556], [3.007, 9.056, 12.155], [0.915, 0.355, 9.31], [0.327, 2.627, 6.948], [8.392, 11.672, 0.255], [4.036, 8.491, 5.037], [0.819, 9.834, 9.762], [1.411, 6.219, 10.859], [6.779, 4.045, 4.497], [10.203, 10.486, 10.524], [1.23, 5.974, 7.358], [3.127, 5.549, 4.361], [4.671, 4.478, 1.331], [9.516, 2.239, 4.996], [11.616, 5.053, 8.931], [10.605, 12.459, 3.487], [8.401, 6.309, 2.629], [4.739, 6.209, 11.47], [12.149, 11.04, 0.806], [8.426, 4.874, 10.671], [6.424, 4.924, 7.843], [4.111, 11.95, 0.891], [10.536, 8.764, 7.624], [4.908, 0.846, 3.702]]}}, "structure_relaxed_by_dft": {"cubic_cell_side_angstrom": 13.004, "positions_angstrom": {"As": [[6.24, 1.627, 1.092], [11.395, 0.972, 4.977], [10.303, 3.166, 11.548], [11.338, 0.136, 1.65], [8.754, 2.298, 7.167], [2.551, 7.257, 3.778], [8.667, 0.82, 0.667], [11.29, 12.837, 7.194], [3.406, 11.129, 6.927], [7.336, 6.543, 0.91], [2.779, 10.963, 10.463], [3.287, 7.416, 10.466], [7.237, 6.071, 4.393], [12.295, 1.833, 8.407], [3.633, 6.802, 1.062], [5.265, 3.618, 6.089], [12.918, 1.941, 2.366], [8.078, 11.186, 11.226], [6.386, 1.48, 6.828], [5.447, 3.982, 9.504], [4.645, 9.903, 4.004], [0.241, 7.964, 4.355], [1.207, 10.66, 1.954], [12.346, 7.647, 2.037], [1.531, 12.781, 7.011], [7.093, 8.935, 11.72], [2.944, 3.97, 2.811], [1.875, 4.949, 0.786], [8.561, 8.254, 6.458], [9.882, 8.366, 9.865], [12.978, 7.064, 9.262], [3.809, 1.255, 9.498], [7.746, 10.468, 3.671], [5.17, 0.063, 12.485], [3.148, 0.948, 2.02], [12.491, 5.089, 6.901], [1.116, 10.286, 7.237], [7.775, 4.33, 12.777]], "S": [[9.427, 9.269, 4.635], [9.155, 0.147, 7.713], [1.447, 0.436, 3.38], [6.3, 0.271, 2.91], [4.392, 10.721, 8.858], [12.781, 5.519, 1.436], [3.364, 3.34, 8.77], [9.019, 1.216, 11.489], [1.023, 8.655, 0.914], [7.64, 8.203, 9.644], [3.943, 1.831, 11.661], [8.747, 8.07, 12.998], [8.964, 6.08, 5.876], [9.813, 3.806, 0.662], [6.261, 10.67, 5.4], [0.475, 10.161, 4.105], [6.241, 9.08, 2.608], [6.225, 1.728, 9.075], [0.673, 2.232, 0.381], [3.472, 9.306, 11.785], [1.075, 0.532, 9.101], [0.316, 2.908, 6.729], [8.341, 11.568, 0.438], [3.98, 8.11, 5.302], [1.023, 9.922, 9.443], [1.297, 6.454, 11.014], [6.843, 3.83, 4.46], [10.134, 10.549, 10.524], [1.249, 6.445, 7.482], [2.333, 5.197, 4.626], [4.766, 5.098, 2.064], [9.691, 2.418, 5.101], [11.744, 5.109, 9.03], [10.507, 12.388, 3.636], [8.656, 5.936, 2.635], [4.475, 6.175, 11.888], [12.342, 11.343, 0.846], [8.764, 4.681, 10.768], [6.218, 4.954, 7.694], [3.7, 12.03, 0.852], [10.464, 8.554, 7.632], [4.509, 0.711, 3.87]]}}, "run_times": ["a learned potential's quench at 0.5 K/ps in LAMMPS, 4 melts to a run, 4 runs (400 atoms): 5,148 to 5,227 s each on 4 vCPUs (Intel Xeon).", "a learned potential's quench of 6 small cells in LAMMPS (79 atoms): 231 s on 4 vCPUs (AMD EPYC).", "r²SCAN-D3 relaxation, 6 runs (79 to 80 atoms): 128 to 319 s each on 16 vCPUs (AMD EPYC, Intel Xeon).", "r²SCAN-D3 single point, 6 runs (79 to 80 atoms): 7 to 25 s each on 16 vCPUs (AMD EPYC, Intel Xeon).", "HSE06 single point, 6 runs (79 to 80 atoms): 21 to 62 s each on 16 vCPUs (AMD EPYC, Intel Xeon)."]}